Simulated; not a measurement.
{"property": "migration barrier, by several methods", "host": "InP", "host_structure": "zinc-blende", "defect": "interstitial Sn", "charge": 0, "unpaired_electrons": 0, "definition": "The highest point of the lowest path that was found on which the guest can travel without end in at least one direction, counted from the defect's lowest form (a form is a relaxed local minimum), at a fixed charge and spin. As for diffusion in equilibrium, the path needn't pass through that form, though a guest that starts there has to get out of it first. The guest may take a host atom's site while that atom stays beside it (within 3.3 Å for the lowest form, unless the path has a lower one, and about 4.7 Å on the way, or 0.3 Å more in the larger cell). It leaves out the energy to form the defect, and any trapping at others. That path is r²SCAN's, for travel in all three dimensions. A rough first look in r²SCAN tried the charges +4, +2 and 0. This one was taken as the lowest of those over part of the gap. It needn't be the stable one at a given Fermi level.", "in_every_method": "The structures are r²SCAN's, in fixed supercells on the host's r²SCAN lattice, and the other methods' values are at those. A method shares the doubts of those that it builds on. There is no zero-point, thermal or spin–orbit term, and the two functionals have no added dispersion term. The values are for supercells with no spin polarisation, and a state with opposite moments on two parts of the defect can be lower.", "check_against_measurements": "The measured barriers were of guests and vacancies, mostly in silicon, all under 2.1 eV, and none of a halogen. RPA+ and CCSD(T) came no nearer than r²SCAN. The search can miss a lower form or path, which no later method would mend, and a measured barrier can include trapping or be along a harder direction.", "methods": [{"method": "r²SCAN", "program": "dft", "how": "Plane-wave PAW DFT, on the host's r²SCAN lattice, with the supercell fixed and all atoms free. Forms were relaxed from many starts and joined by climbing-image elastic bands, in r²SCAN at 420 eV, in 64 sites with 2×2×2 k-points. The search then went on from its low forms and hops in 216 sites with one mean-value k-point. In all it took 132 relaxations and 116 bands in r²SCAN. r²SCAN's barrier is from single points on the deciding structures, at 520 eV with 2×2×2 k-points. Those runs were made earlier, and aren't among the times below.", "known_error": "It missed 20 measured barriers in covalent semiconductors by 0.11 eV on average (at worst 0.75 too low).", "barrier_eV": 0.84}, {"method": "HSE06", "program": "dft", "how": "r²SCAN's value, plus the change from r²SCAN to HSE06 in self-consistent single points, in 64 sites at 520 eV with 2×2×2 k-points.", "known_error": "It missed 20 measured barriers in covalent semiconductors by 0.14 eV on average (at worst 0.76 too low).", "barrier_eV": 0.86}, {"method": "RPA+ on r²SCAN's orbitals", "program": "dft", "how": "r²SCAN's value, plus the change from r²SCAN to exact exchange with random-phase correlation and a local short-range correction, evaluated once on r²SCAN's orbitals. That is for the whole cell of 64 sites at 500 eV, without the cores' correlation, at the one k-point (½, ½, 0).", "known_error": "It missed 19 measured barriers in covalent semiconductors by 0.11 eV on average (at worst 0.78 too low). Another k-point moved its change by up to 0.24 eV in a test with a small gap, and by 0.03 or less in four others.", "barrier_eV": 0.77, "each_run_with_its_scf": ["20.1 minutes on 32 vCPUs, with 20 GiB", "19.3 minutes on 32 vCPUs, with 20 GiB"]}, {"method": "RPA+ on HSE06's orbitals", "program": "dft", "how": "HSE06's value, plus the change from HSE06 to exact exchange with random-phase correlation and a local short-range correction, evaluated once on HSE06's orbitals. That is for the whole cell of 64 sites at 500 eV, without the cores' correlation, at the one k-point (½, ½, 0).", "known_error": "It missed 20 measured barriers in covalent semiconductors by 0.11 eV on average (at worst 0.77 too low). Other k-points moved its change by up to 0.05 eV in five hops in Si and Ge.", "barrier_eV": 0.79, "each_run_with_its_scf": ["20.9 minutes on 32 vCPUs, with 28 GiB", "24.6 minutes on 32 vCPUs, with 28 GiB"]}, {"method": "CCSD(T) embedded in RPA+", "program": "dft", "how": "The value in RPA+ on HSE06's orbitals, plus the change when coupled cluster with singles, doubles and perturbative triples replaces it for 86 electrons on and around 1 Sn, 4 P and 4 In, in the same cell and at the same k-point. It keeps about 8 to 11 virtual natural orbitals for each occupied one, with an MP2 correction for more. The rest of the crystal stays in RPA+.", "known_error": "It missed 20 measured barriers in covalent semiconductors by 0.11 eV on average (at worst 0.73 too low). A larger region or more virtual orbitals moved it by up to 0.03 eV in five simple closed-shell hops.", "barrier_eV": 0.78, "each_run_with_its_scf_and_rpa": ["106.9 minutes on 60 vCPUs, with 57 GiB", "116.2 minutes on 60 vCPUs, with 57 GiB"]}], "warnings_in_those_runs": {"correlation_precision": "With these settings, the correlated method runs partly below double precision."}, "structures": {"about": "r²SCAN's places in the smaller cell, in Å, of the atoms near the change, at the minimum and then at the saddle, where like atoms are paired by nearness. The saddle needn't lie beside the minimum, so the arrows needn't show a single hop, and an atom's periodic image may be nearer to the guest than the place that is shown. A star marks CCSD(T)'s region.", "unit_cell_ang": [[5.907, 0.0, 0.0], [0.0, 5.907, 0.0], [0.0, 0.0, 5.907]], "supercell_ang": [[0.0, 0.0, 11.814], [11.814, 0.0, 0.0], [0.0, 11.814, 0.0]], "atoms": ["Sn* 0.00 0.00 0.00 → -0.10 -0.16 0.35", "P* -0.40 0.97 -2.36 → -0.09 -0.16 -2.05", "In* -2.55 1.14 -1.26 → -1.89 1.63 -1.61", "P* 0.27 2.93 -2.97 → -0.16 3.01 -2.91", "P* -3.26 2.91 0.28 → -3.10 2.85 0.22", "P* -3.50 -0.44 -2.92 → -3.26 -0.09 -2.91", "In* 1.52 -1.77 -1.40 → 1.70 -1.95 -1.60", "In* 1.47 1.50 1.70 → 1.57 1.51 1.70", "In* -1.75 -1.58 1.50 → -1.76 -1.82 1.70", "In 1.60 1.29 -4.47 → 1.32 1.26 -4.11", "In -1.53 -1.52 -4.20 → -1.51 -1.57 -4.11", "P 2.94 -0.20 -2.88 → 3.07 -0.22 -2.91", "P -0.09 -3.13 -2.84 → -0.03 -3.32 -2.91"]}, "run_times": ["r²SCAN single point, in the DFT code, 2 runs (65 atoms): 26 s each on 16 vCPUs (AMD EPYC).", "HSE06 single point, in the DFT code, 2 runs (65 atoms): 148 to 159 s each on 16 vCPUs (AMD EPYC).", "RPA+ single point on r²SCAN's orbitals, in the DFT code, 2 runs (65 atoms): 1,159 to 1,205 s each on 32 vCPUs (AMD EPYC).", "RPA+ single point on HSE06's orbitals, in the DFT code, 2 runs (65 atoms): 1,257 to 1,476 s each on 32 vCPUs (AMD EPYC).", "CCSD(T) within RPA+ single point on HSE06's orbitals, in the DFT code, 2 runs (65 atoms): 6,416 to 6,972 s each on 60 vCPUs (Intel Xeon)."]}